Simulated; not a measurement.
{"series": "A film of wurtzite Al₀.₆₇Sc₀.₃₃N (0001), 8 cation planes thick, at the polar bulk's lattice, between Ti-ended TiN(111) electrodes, polarised upwards, with one N moved from the film's outermost layer into the electrode", "what_changes": "the defect's depth, from the bottom", "about": "These values are gathered from the members' own records, and the series may have further members that aren't given here. A pair of members is compared in the methods that have both. The methods disagree on it if two put it in opposite orders, each by more than any stated margin, and it's otherwise too close to tell if one is within that margin. Signs are counted likewise. A percentage is null where the mean size is within the margin. Agreement between methods doesn't show that they're right.", "quantities": [{"quantity": "the energy to make the defect, in eV", "methods_and_checks": ["Each is a shorted, periodic stack at 0 K, relaxed in r²SCAN+rVV10 in VASP from one domain, with interfaces that the learned potential PET-MAD proposed. The other methods are single points on that structure. The electrodes are strained onto the film, by amounts and in cells that can differ between members. An alloy is one ordered arrangement. A stack with an electrode of pure Fe, Co or Ni has collinear spin, and any other has no spin, even if it's magnetic. A defect can trade electrons with the electrodes, and a charged one is then a sheet of charge, which can cost more than a dilute one would. These energies have no measured values to be checked against. Faces of nearly the same energy can have very different barriers, and the search can miss a lower one. Between HfO₂, Hf₀.₅Zr₀.₅O₂ and ZrO₂ on one electrode, beyond the usual shift between those films, 30% of the barriers differed by over 0.25 eV (14% of their mean), and the worst by 2.5 eV, which can reverse the change on switching. So such a difference may come from the face that was found, and not from the film or electrode."], "members": [{"member": "at the bottom face", "note": "There is one in 55 Å², and the emptied site is -0.2 Å above the bottom cation plane and the atom is -5.6 Å above the bottom cation plane.", "r²SCAN+rVV10": 8.64, "PBEsol": 8.17, "LDA": 8.42, "RPBE": 7.87}, {"member": "at the top face", "note": "There is one in 55 Å², and the emptied site is 16.9 Å above the bottom cation plane and the atom is 23.2 Å above the bottom cation plane.", "r²SCAN+rVV10": 8.46, "PBEsol": 7.99, "LDA": 8.18, "RPBE": 7.73}], "agreement": {"margin": 0.05, "all methods": {"on_each_member's_sign": {"agree": 2, "disagree": 0}, "on_each_pair's_order": {"agree": 1, "disagree": 0}}, "PBEsol against r²SCAN+rVV10": {"on_each_member's_sign": {"agree": 2, "disagree": 0}, "on_each_pair's_order": {"agree": 1, "disagree": 0}, "mean_difference": -0.47, "mean_absolute_difference_as_percent_of_the_mean_size": 5.5, "mean_absolute_difference_in_changes_between_members_as_percent_of_their_mean_size": 0.0}, "LDA against r²SCAN+rVV10": {"on_each_member's_sign": {"agree": 2, "disagree": 0}, "on_each_pair's_order": {"agree": 1, "disagree": 0}, "mean_difference": -0.25, "mean_absolute_difference_as_percent_of_the_mean_size": 2.9, "mean_absolute_difference_in_changes_between_members_as_percent_of_their_mean_size": 33.3}, "RPBE against r²SCAN+rVV10": {"on_each_member's_sign": {"agree": 2, "disagree": 0}, "on_each_pair's_order": {"agree": 1, "disagree": 0}, "mean_difference": -0.75, "mean_absolute_difference_as_percent_of_the_mean_size": 8.8, "mean_absolute_difference_in_changes_between_members_as_percent_of_their_mean_size": 22.2}}}]}